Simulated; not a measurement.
{"material": "amorphous Si₃₉Ta₃₈Al₁₇Y₆ oxynitride with 17% N", "family": "silicate, aluminate and oxynitride glasses", "design": {"Al": 17, "Mg": 0, "Sr": 0, "La": 0, "Y": 6, "Sc": 0, "Ta": 38, "Ti": 0, "nitrogen": 17}, "nominal_atomic_percent": {"Si": 13.39, "Ta": 13.05, "Al": 5.84, "Y": 2.06, "O": 54.5, "N": 11.16}, "method": "One small cell of this glass, which a learned potential quenched from the melt. r²SCAN in the DFT code relaxed the atoms without spin, in a cell whose volume the potential had set, and HSE06 was run on the result. A gap lies between a cell's highest filled and lowest empty levels at Γ, so tail and defect states count. The formation energy is from the elements' crystals and O₂ and N₂ molecules, with no correction. The quench is many orders of magnitude faster than any real melt's, and the glass has no hydrogen or pores, so a deposited film may be denser or lighter. This composition may crystallise, unmix or lose nitrogen when it is really melted.", "check_against_measurements": "None of these values has been checked against measurements.", "atoms_in_the_cell": {"Al": 4, "N": 9, "O": 45, "Si": 11, "Ta": 11, "Y": 2}, "shows_crystalline_order": false, "formation_energy_ev_per_atom": -2.651, "r2scan_gap_ev": 3.192, "hse06_gap_ev": 4.131, "relaxation": {"converged": true, "steps": 8, "energy_change_ev": -0.24, "largest_force_left_ev_per_angstrom": 0.046}, "structure_from_the_learned_potential": {"cubic_cell_side_angstrom": 10.561, "positions_angstrom": {"Al": [[4.087, 9.114, 8.268], [0.642, 4.27, 6.714], [1.048, 3.214, 9.669], [9.047, 2.319, 10.069]], "N": [[5.325, 1.837, 10.493], [8.541, 9.256, 4.29], [3.078, 5.961, 7.083], [2.904, 8.074, 1.727], [5.242, 6.183, 1.11], [7.373, 0.117, 6.003], [1.698, 4.21, 5.231], [2.639, 6.933, 4.865], [9.294, 6.647, 8.803]], "O": [[7.757, 5.359, 0.112], [7.114, 10.208, 10.119], [1.682, 2.65, 3.021], [2.545, 2.238, 9.918], [1.7, 1.396, 5.315], [9.014, 8.373, 6.892], [8.466, 2.342, 1.152], [6.122, 2.622, 7.613], [3.82, 3.082, 4.717], [9.996, 5.521, 6.514], [8.297, 3.067, 4.657], [0.876, 7.608, 7.037], [0.884, 4.099, 0.58], [2.886, 9.325, 9.55], [9.552, 8.555, 1.102], [5.308, 4.761, 6.245], [1.637, 0.703, 7.83], [7.168, 4.899, 8.175], [9.389, 3.889, 9.274], [4.943, 9.286, 0.985], [2.148, 9.533, 3.679], [8.124, 1.521, 8.802], [3.269, 8.703, 6.832], [2.817, 6.115, 9.882], [5.057, 10.536, 8.119], [6.372, 4.122, 2.446], [7.255, 9.508, 2.207], [4.926, 7.848, 9.164], [5.052, 9.637, 3.834], [7.662, 6.659, 2.433], [1.624, 4.259, 8.331], [0.129, 1.729, 9.941], [7.068, 7.86, 0.218], [10.02, 0.202, 6.26], [10.521, 2.608, 6.899], [4.183, 1.168, 2.553], [4.458, 4.382, 8.718], [9.525, 4.286, 2.711], [10.459, 7.495, 3.53], [6.943, 1.391, 3.273], [3.873, 3.858, 1.561], [0.187, 9.696, 9.596], [4.453, 5.482, 3.626], [1.688, 5.791, 2.542], [2.507, 0.35, 1.007]], "Si": [[0.744, 1.174, 6.59], [8.455, 5.239, 9.185], [9.943, 6.961, 7.273], [6.526, 9.332, 0.772], [2.413, 7.409, 6.497], [8.792, 9.689, 5.91], [4.945, 4.898, 2.21], [2.254, 2.733, 4.581], [5.749, 4.229, 7.703], [3.036, 5.199, 8.548], [6.921, 6.405, 0.986]], "Ta": [[3.946, 7.423, 0.17], [3.576, 9.898, 2.512], [3.609, 5.047, 5.284], [6.188, 1.131, 9.005], [1.794, 7.605, 3.332], [6.789, 10.333, 4.137], [0.776, 4.219, 2.377], [7.875, 3.07, 2.815], [8.868, 8.114, 2.718], [1.624, 0.214, 9.719], [3.755, 2.069, 0.901]], "Y": [[8.228, 2.191, 6.582], [8.915, 8.72, 9.554]]}}, "structure_relaxed_by_dft": {"cubic_cell_side_angstrom": 10.561, "positions_angstrom": {"Al": [[4.077, 9.118, 8.271], [0.648, 4.299, 6.686], [1.075, 3.215, 9.692], [9.06, 2.33, 10.068]], "N": [[5.351, 1.868, 10.501], [8.54, 9.309, 4.255], [3.067, 5.976, 7.083], [2.92, 8.047, 1.741], [5.263, 6.154, 1.103], [7.364, 0.129, 5.957], [1.728, 4.188, 5.239], [2.612, 6.952, 4.874], [9.252, 6.68, 8.786]], "O": [[7.767, 5.337, 0.1], [7.112, 10.202, 10.16], [1.694, 2.639, 3.019], [2.556, 2.243, 9.956], [1.738, 1.39, 5.315], [9.017, 8.393, 6.857], [8.506, 2.36, 1.162], [6.129, 2.608, 7.65], [3.854, 3.114, 4.658], [10.013, 5.557, 6.511], [8.331, 2.988, 4.633], [0.88, 7.649, 7.091], [0.842, 4.085, 0.601], [2.851, 9.351, 9.512], [9.551, 8.627, 1.151], [5.275, 4.712, 6.257], [1.631, 0.727, 7.832], [7.125, 4.917, 8.176], [9.352, 3.897, 9.233], [4.92, 9.253, 0.938], [2.135, 9.529, 3.647], [8.146, 1.481, 8.818], [3.286, 8.721, 6.817], [2.824, 6.059, 9.911], [5.111, 10.501, 8.185], [6.377, 4.139, 2.472], [7.211, 9.417, 2.222], [4.855, 7.817, 9.178], [5.029, 9.599, 3.793], [7.696, 6.636, 2.409], [1.625, 4.252, 8.342], [0.136, 1.755, 9.924], [7.083, 7.842, 0.197], [10.011, 0.236, 6.252], [10.525, 2.629, 6.865], [4.233, 1.156, 2.511], [4.437, 4.364, 8.718], [9.518, 4.26, 2.747], [10.443, 7.533, 3.595], [6.962, 1.38, 3.196], [3.853, 3.875, 1.585], [0.185, 9.736, 9.659], [4.437, 5.546, 3.612], [1.626, 5.794, 2.573], [2.528, 0.354, 1.004]], "Si": [[0.752, 1.195, 6.578], [8.433, 5.25, 9.156], [9.945, 6.993, 7.264], [6.508, 9.288, 0.776], [2.407, 7.431, 6.509], [8.792, 9.713, 5.878], [4.934, 4.893, 2.24], [2.289, 2.727, 4.572], [5.728, 4.206, 7.716], [3.032, 5.191, 8.538], [6.947, 6.393, 0.972]], "Ta": [[3.942, 7.36, 0.189], [3.568, 9.866, 2.488], [3.607, 5.054, 5.279], [6.207, 1.131, 9.039], [1.782, 7.599, 3.325], [6.776, 10.34, 4.076], [0.767, 4.198, 2.399], [7.891, 3.075, 2.818], [8.876, 8.106, 2.733], [1.636, 0.231, 9.718], [3.775, 2.079, 0.928]], "Y": [[8.235, 2.167, 6.585], [8.92, 8.75, 9.584]]}}, "run_times": ["a learned potential's quench at 7 K/ps in LAMMPS, 4 melts to a run, 4 runs (399 atoms): 3,932 to 4,155 s each on 4 vCPUs (AMD EPYC).", "a learned potential's quench of 6 small cells in LAMMPS (81 atoms): 224 s on 4 vCPUs (AMD EPYC).", "r²SCAN relaxation, 6 runs (79 to 82 atoms): 42 to 120 s each on 16 vCPUs (AMD EPYC, Intel Xeon).", "r²SCAN single point, 6 runs (79 to 82 atoms): 9 to 17 s each on 16 vCPUs (AMD EPYC, Intel Xeon).", "HSE06 single point, 6 runs (79 to 82 atoms): 14 to 33 s each on 16 vCPUs (AMD EPYC, Intel Xeon)."]}